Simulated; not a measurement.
{"series": "Local modes of N on a site of O paired with another defect, in β-Ga₂O₃", "what_changes": "the partner, with the pair's charge", "about": "These values are gathered from the members' own records, and the series may have further members that aren't given here. A pair of members is compared in the methods that have both. The methods disagree on it if two put it in opposite orders, each by more than any stated margin, and it's otherwise too close to tell if one is within that margin. Signs are counted likewise. A percentage is null where the mean size is within the margin. Agreement between methods doesn't show that they're right.", "quantities": [{"quantity": "the harmonic wavenumber of the highest local vibrational mode of the defect's light atoms and their neighbours, in cm⁻¹", "methods_and_checks": ["Plane-wave PAW DFT in VASP, by finite displacements, in cells of 64 to 224 sites. Each method relaxes the defect itself, on one fixed lattice. A mode counts as local only outside the host's phonon bands, so a defect with none may still vibrate faster than one whose mode lies in a gap between them. Another method's value is for the mode that is highest in r²SCAN, though it may not be that method's own highest. It's r²SCAN's value times their ratio, which may be from a smaller cell or fewer k-points. A small v is a vacancy. For modes of heavier atoms, r²SCAN passed a check against 45 measured lines in semiconductors, with none in an oxide. It found no mode for one. Its harmonic values of the rest were 2.0% off on average and 9% at worst, and its changes between defects in one host were 8% off, with the right sign in 269 of the 270 that were over 3%. HSE06 was about 2% off, and PBEsol and RPBE 3 to 4% too low."], "members": [{"member": "N_O–v_Ga(+3)", "note": "In r²SCAN it lies 31% above the host's phonon bands. The light atom with the largest share is N (74%), which is nearest to O at 1.34 Å and O at 1.34 Å. Its name may not fit its structure.", "r²SCAN": 1056.0, "HSE06": 1166.0, "PBEsol": 1054.0, "RPBE": 1004.0}, {"member": "N_O–v_Ga(+4)", "note": "In r²SCAN it lies 74% above the host's phonon bands. The light atom with the largest share is N (70%), which is nearest to O at 1.24 Å and O at 1.26 Å. Its name may not fit its structure.", "r²SCAN": 1408.0, "HSE06": 1496.0, "PBEsol": 1394.0, "RPBE": 1382.0}, {"member": "N_O–v_O(-1)", "note": "In r²SCAN it lies 5% above the host's phonon bands, but so near them that the longest longitudinal optical waves, which the cell lacks, may reach it. The light atom with the largest share is N (74%), which is nearest to Ga at 1.86 Å and Ga at 1.94 Å.", "r²SCAN": 850.0, "HSE06": 848.0, "PBEsol": 821.0, "RPBE": 835.0}, {"member": "Li_Ga–N_O(+1)", "note": "In r²SCAN it lies 63% above the host's phonon bands. The light atom with the largest share is N (56%), which is nearest to O at 1.28 Å and Ga at 2.20 Å.", "r²SCAN": 1316.0, "HSE06": 1425.0, "PBEsol": 1342.0, "RPBE": 1282.0}, {"member": "Li_Ga–N_O(+2)", "note": "In r²SCAN it lies 38% above the host's phonon bands. The light atom with the largest share is N (59%), which is nearest to O at 1.34 Å and O at 1.35 Å.", "r²SCAN": 1119.0, "HSE06": 1191.0, "PBEsol": 1108.0, "RPBE": 1087.0}, {"member": "Li_Ga–N_O(+3)", "note": "In r²SCAN it lies 74% above the host's phonon bands. The light atom with the largest share is N (57%), which is nearest to O at 1.23 Å and O at 1.26 Å.", "r²SCAN": 1407.0, "HSE06": 1508.0, "PBEsol": 1397.0, "RPBE": 1381.0}, {"member": "Li_Ga–N_O(0)", "note": "In r²SCAN it lies 31% above the host's phonon bands. The light atom with the largest share is N (56%), which is nearest to O at 1.37 Å and Ga at 1.94 Å.", "r²SCAN": 1057.0, "HSE06": 1157.0, "PBEsol": 1089.0, "RPBE": 1043.0}, {"member": "N_O–N_O(+2)", "note": "In r²SCAN it lies 92% above the host's phonon bands. The light atom with the largest share is N (50%), which is nearest to N at 1.24 Å and Ga at 1.99 Å.", "r²SCAN": 1554.0, "HSE06": 1643.0, "PBEsol": 1542.0, "RPBE": 1522.0}, {"member": "N_O–N_O(0)", "note": "In r²SCAN no such mode was found."}, {"member": "Mg_Ga–N_O(+3)", "note": "In r²SCAN it lies 37% above the host's phonon bands. The light atom with the largest share is N (58%), which is nearest to O at 1.35 Å and O at 1.36 Å.", "r²SCAN": 1106.0, "HSE06": 1182.0, "PBEsol": 1099.0, "RPBE": 1070.0}, {"member": "N_O–Si_Ga(0)", "note": "In r²SCAN it lies 15% above the host's phonon bands. The light atom with the largest share is N (67%), which is nearest to Si at 1.71 Å and Ga at 1.98 Å.", "r²SCAN": 932.0, "HSE06": 933.0, "PBEsol": 906.0, "RPBE": 928.0}, {"member": "N_O–S_O(+3)", "note": "In r²SCAN it lies 12% above the host's phonon bands. The light atom with the largest share is N (67%), which is nearest to S at 1.62 Å and Ga at 1.95 Å.", "r²SCAN": 909.0, "HSE06": 929.0, "PBEsol": 890.0, "RPBE": 895.0}, {"member": "Ca_Ga–N_O(+3)", "note": "In r²SCAN it lies 33% above the host's phonon bands. The light atom with the largest share is N (57%), which is nearest to O at 1.35 Å and O at 1.37 Å.", "r²SCAN": 1080.0, "HSE06": 1167.0, "PBEsol": 1080.0}, {"member": "N_O–Ti_Ga(0)", "note": "In r²SCAN it lies 14% above the host's phonon bands. The light atom with the largest share is N (81%), which is nearest to Ti at 1.79 Å and Ga at 1.85 Å.", "r²SCAN": 919.0, "HSE06": 935.0, "PBEsol": 896.0, "RPBE": 905.0}, {"member": "N_O–Zn_Ga(+2)", "note": "In r²SCAN it lies 62% above the host's phonon bands. The light atom with the largest share is N (55%), which is nearest to O at 1.28 Å and Zn at 2.15 Å.", "r²SCAN": 1310.0, "HSE06": 1438.0, "PBEsol": 1319.0, "RPBE": 1284.0}, {"member": "N_O–Zn_Ga(+3)", "note": "In r²SCAN it lies 26% above the host's phonon bands. The light atom with the largest share is N (60%), which is nearest to O at 1.38 Å and O at 1.38 Å.", "r²SCAN": 1021.0, "HSE06": 1106.0, "PBEsol": 1008.0, "RPBE": 984.0}, {"member": "N_O–Ga_i(+2)", "note": "In r²SCAN it lies 6% above the host's phonon bands. The light atom with the largest share is N (78%), which is nearest to Ga at 1.80 Å and Ga at 1.86 Å.", "r²SCAN": 858.0, "HSE06": 852.0, "PBEsol": 827.0, "RPBE": 847.0}, {"member": "Ge_Ga–N_O(0)", "note": "In r²SCAN it lies 8% above the host's phonon bands. The light atom with the largest share is N (80%), which is nearest to Ge at 1.79 Å and Ga at 1.98 Å.", "r²SCAN": 870.0, "HSE06": 873.0, "PBEsol": 841.0, "RPBE": 857.0}, {"member": "Hf_Ga–N_O(0)", "note": "In r²SCAN it lies 4% above the host's phonon bands, but so near them that the longest longitudinal optical waves, which the cell lacks, may reach it. The light atom with the largest share is N (69%), which is nearest to Ga at 1.85 Å and Ga at 1.95 Å.", "r²SCAN": 841.0, "HSE06": 838.0, "PBEsol": 816.0, "RPBE": 830.0}], "agreement": {"margin": 10.0, "all methods": {"on_each_member's_sign": {"agree": 18, "disagree": 0}, "on_each_pair's_order": {"agree": 140, "disagree": 1, "too_close_to_tell": 12}}, "HSE06 against r²SCAN": {"on_each_member's_sign": {"agree": 18, "disagree": 0}, "on_each_pair's_order": {"agree": 142, "disagree": 0, "too_close_to_tell": 11}, "mean_difference": 59.7, "mean_absolute_difference_as_percent_of_the_mean_size": 5.6, "mean_absolute_difference_in_changes_between_members_as_percent_of_their_mean_size": 21.5}, "PBEsol against r²SCAN": {"on_each_member's_sign": {"agree": 18, "disagree": 0}, "on_each_pair's_order": {"agree": 143, "disagree": 0, "too_close_to_tell": 10}, "mean_difference": -10.2, "mean_absolute_difference_as_percent_of_the_mean_size": 1.6, "mean_absolute_difference_in_changes_between_members_as_percent_of_their_mean_size": 7.9}, "RPBE against r²SCAN": {"on_each_member's_sign": {"agree": 17, "disagree": 0}, "on_each_pair's_order": {"agree": 129, "disagree": 0, "too_close_to_tell": 7}, "mean_difference": -23.4, "mean_absolute_difference_as_percent_of_the_mean_size": 2.1, "mean_absolute_difference_in_changes_between_members_as_percent_of_their_mean_size": 5.5}}}]}